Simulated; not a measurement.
{"formula": "Ca3La2Ir3O14", "space_group": "C2/m", "property": "lattice thermal conductivity", "of": {"temperature_K": 300}, "method": {"name": "harmonic phonons by finite displacements in r²SCAN", "program": "Our DFT code for the forces and phonopy 4.13 for the interpolation, with our own scripts for the force constants and sums", "known_error": "In our tests of r²SCAN, 11 of 136 crystals with a measured structure had an imaginary mode, and in 7 crystals whose lowest mode was at 20i to 73i cm⁻¹, VASP's lay within 9 cm⁻¹ of it."}, "notes": ["The electrons are smeared by 0.15 eV, which weakens any anomaly that comes from the Fermi surface.", "The k-points can move a metal's low modes far: in our tests a denser mesh raised one by half in one metal, and made a large imaginary one real in another.", "The spectrum is that of this magnetic state, and weak moments that the real metal lacks could hide an instability.", "Wavevectors q are in the reciprocal axes of the conventional cell.", "The values leave out spin–orbit coupling.", "The remaining notes are on the crystal's structure and ground state.", "Without a U, r²SCAN can turn an insulating oxide or halide with moments into a metal.", "The magnetic orders were compared without spin–orbit coupling, which is strong on Ir, and can change which is lowest.", "r²SCAN can give a metal moments that are too large, or that the real one lacks, and can choose the wrong order."], "caution": "Some of these results are doubtful; see the notes after them.", "structure": {"cell": {"a": 12.807, "b": 7.485, "c": 7.398, "beta": 124.96}, "sites": [["Ca", "2a", 0, 0, 0], ["Ca", "2b", 0, 0.5, 0], ["Ca", "2c", 0, 0, 0.5], ["La", "4e", 0.25, 0.25, 0], ["Ir", "2d", 0, 0.5, 0.5], ["Ir", "4f", 0.25, 0.25, 0.5], ["O", "4i", 0.1204, 0, 0.8661], ["O", "4i", 0.1939, 0, 0.4701], ["O", "4i", 0.4082, 0, 0.1854], ["O", "8j", 0.1126, 0.2959, 0.542], ["O", "8j", 0.1365, 0.2671, 0.1882]], "relaxed_in": "r²SCAN", "starting_structure": "a guess, made by putting other elements into another crystal's structure, and relaxing or resizing it with learned potentials"}, "values": {"conductivity_W_per_m_K": null}, "ground_state": {"method": "r²SCAN", "program": "our DFT code", "energy_above_hull_meV_per_atom": 0, "magnetic_order": "antiferromagnetic"}, "notes_on_the_results": {"notes": ["No conductivity was calculated, since the Boltzmann equation needs every phonon to be real.", "The imaginary modes weren't calculated again with more k-points, although too few can make one where the bands are steep.", "There are imaginary modes at 2 of the 6 wavevectors that were calculated. The lowest calculated mode is 66i cm⁻¹ at the zone-boundary point q = (1, 0, 0). It has 50% of its kinetic energy on Ca and 49% on O. So in r²SCAN the crystal would distort at 0 K, but that functional can invent such a mode in a magnetic metal. In our test it gave a stable ferromagnet (hcp Co) a mode of about 250i cm⁻¹ in two codes, where PBEsol has a real one at 266 cm⁻¹.", "The remaining notes are on the crystal's structure and ground state.", "Spin–orbit coupling takes the ground state's density of states at the Fermi level from 0.07 to 0.17 per eV per atom."]}, "run_times": {"this_property": ["Our DFT code, r²SCAN single point, 178 runs (spin-polarised): from 68 s (44 atoms, 64 k-points) to 7.8 min (88 atoms, 32 k-points) on 16 vCPUs (Intel Xeon), summing to 11 h.", "phonopy, phonon spectrum and thermal properties from given force constants (22 atoms): 2 s on 4 vCPUs (Intel Xeon).", "phonopy, phonon density of states from given force constants (22 atoms): 2 s on 4 vCPUs (Intel Xeon).", "Together these used 182 vCPU-hours."]}}